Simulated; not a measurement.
{"material": "P6/mmm VB₂(10-12) on I-42d CuInTe₂(110)", "family": "metals on semiconductors and insulators", "design": {"substrate": "CuInTe2", "film": "VB2", "fit": 1}, "method": "One abrupt interface between two stoichiometric slabs in vacuum, at 0 K, with the film strained to the substrate. Indices are on the axes of each space group's standard setting. Each crystal was relaxed beforehand in r²SCAN+rVV10 in VASP. The learned potential PET-MAD ranked its faces and endings, and with D3 chose the arrangement, and but for magnetic metals and some other magnets set the film's thinning and inner displacements and each slab's far face, which DFT holds as they are. r²SCAN+rVV10 in our DFT code (PAW, 480 eV, dipole correction) relaxed up to 6 Å on each side of the interface, and the same atoms of each slab alone, for up to three pairs of endings. The values are those of the pair with the highest work of separation less the cost of its two cuts, which is the potential's less what the bare slabs gain in DFT. Band edges are those of the unstrained bulk crystals in HSE06, plus any spin–orbit shift from r²SCAN in VASP, lined up by the atoms' potentials in each slab's middle, and followed to the interface along any field there.", "check_against_measurements": {"summary": "The barriers were compared with published measurements on 249 pairs, whatever face was measured and with a pair's two barriers related by its measured gap, and were 0.45 eV off for electrons and 0.53 for holes (root mean square), with the largest misses on wide gaps. Their differences between two substrates under one metal beat predicting none, though for electrons only narrowly without the gaps of over 5 eV, but those between two metals on one substrate didn't: they were 0.44 eV off against 0.38, though 70% of those measured at 0.2 eV or more had the right sign. The works were compared with those of 62 pairs, mostly from liquid drops on ceramics or glass and then raised by 28% (the median by which the solid metals' calculated surface energies exceed their liquids' measured surface tensions), and were 0.76 J/m² too high on average, most of all on nitrides, SiC and diamond, and their differences were worse than predicting none (1.04 against 0.54 J/m²). The dipole is unchecked. Where two metals' barriers were calculated to differ by 0.65 eV or more, the measured difference was typically a third of that, so a ranking of metals is the calculation's, and may not hold in real contacts. The 25 electron barriers that were calculated at 0.6 eV or less, with 1.5 eV or more for holes, were 0.5 eV too low on average. About a fifth of the library was added after this comparison: most of its magnets, ordered alloys and semimetals, every crystal of over 24 atoms, and those with Pr, Nd or a noble gas. Eleven electron barriers with those metals, seven of them Cr's, were then 0.77 eV off, or 0.43 without Cr on BN, which was 2.2 eV too low. Three more were stopped unfinished.", "properties": {"electron barrier": {"bar": "missed, with an error in a change of substrate of 0.63 eV, against a bar of 0.40 and 1.31 for predicting no change", "least_change_taken_as_resolved": "0.65 eV"}, "hole barrier": {"bar": "missed, with an error in a change of substrate of 0.80 eV, against a bar of 0.40 and 1.71 for predicting no change", "least_change_taken_as_resolved": "0.8 eV"}}, "failed": {"a barrier's change between two metals on one substrate": "an error of 0.44 eV, against a bar of 0.40 and 0.38 for predicting no change", "work of separation": "an error in a change of 1.04 J/m², against a bar of 0.45 and 0.54 for predicting no change"}}, "known_limit": "Against measurements of liquid metals on crystals with a gap, this method's works of separation did worse than predicting no change. They are those of ideal, clean faces, and can be many times the measured ones, above all on diamond, SiC and nitrides. Our DFT code often warns that a k-mesh, which is shifted off Γ, lacks the crystal's symmetry. For 107 bulk crystals with that warning, the HSE06 gaps were within 0.1 eV of VASP's. Its effect on the slabs is untested.", "warnings": ["Nothing tests how far the two crystals would react in time, or whether this interface could be grown. Other faces, endings or oxygen contents can give very different values."], "caution": "Some of these results are doubtful; see the notes after them.", "substrate": {"formula": "CuInTe2", "space_group": "I-42d", "lattice_lengths_A": [6.209, 6.209, 12.407], "face": "(110)", "cells_in_the_ending": 1, "outer_planes_before_relaxing": "CuInTe, Te at 0.3 Å, CuInTe at 2.3 Å, Te at 2.5 Å", "on_the_relaxed_bare_face": "each element's outermost atom lies at a depth of 0.0 Å for Te, 0.8 Å for In and 0.9 Å for Cu", "hse06_gap_eV": 0.83, "r2scan_rvv10_gap_without_spin_orbit_coupling_eV": 0.46, "spin_orbit_coupling_included": true, "bare_ionisation_energy_eV": 4.99, "bare_electron_affinity_eV": 4.16}, "film": {"formula": "VB2", "space_group": "P6/mmm", "lattice_lengths_A": [2.986, 2.986, 3.008], "face": "(10-12)", "cells_in_the_ending": 1, "outer_planes_before_relaxing": "V, B at 0.4 Å, B at 0.9 Å, V at 1.3 Å", "on_the_relaxed_bare_face": "each element's outermost atom lies at a depth of 0.0 Å for V and 0.3 Å for B", "note": "The lattice lengths are the unstrained crystal's, and the bare levels the strained film's.", "bare_work_function_eV": 3.91}, "fit": "6 cells of VB₂(10-12) on 2 of CuInTe₂(110), with [1-210] along [1-10], in 108.9 Å² and 232 atoms; the film is strained by +3.7% and −2.0% in the plane and −0.1% along its normal", "values": {"electron_barrier_eV": 0.21, "hole_barrier_eV": 0.62, "work_of_separation_J_per_m2": 2.16, "shortest_distance_across_A": 2.05, "interface_dipole_eV": -0.46}, "standard_errors": {"electron_barrier_eV": 0.2, "hole_barrier_eV": 0.2, "interface_dipole_eV": 0.2}, "definitions": {"electron_barrier_eV": "The substrate's conduction edge less the Fermi level.", "hole_barrier_eV": "The Fermi level less the substrate's valence edge.", "work_of_separation_J_per_m2": "The energy to part the interface into two relaxed slabs, with the film still strained.", "shortest_distance_across_A": "The shortest distance between an atom of the substrate and one of the film.", "interface_dipole_eV": "How far joining raises the film's levels against the substrate's, from where a common vacuum level puts them.", "standard_errors": "Rough allowances for tied endings, a field in a slab, charge in r²SCAN's bands or a semimetal's gap on the k-mesh. They aren't statistical, and leave out the method's own error."}, "search": ["the learned potential PET-MAD, with D3's dispersion, relaxed 32 placings of 2 pairs of endings, and has a work of separation of 2.33 J/m² for this one", "CuInTe₂ ends, before relaxing and in one cell of its face, in CuInTe, Te at 0.3 Å, CuInTe at 2.3 Å, Te at 2.5 Å", "VB₂ ends, before relaxing and in one cell of its face, in V, B at 0.4 Å, B at 0.9 Å, V at 1.3 Å"], "other_endings": ["in the same DFT with VB₂ ending in B, B at 0.4 Å, V at 0.9 Å, B at 1.3 Å, which ranks 0.89 J/m² behind: electron barrier 0.44 eV, hole barrier 0.39 eV, dipole +0.48 eV and work of separation 1.27 J/m², with a bare work function of 5.08 eV for VB₂ and B–Cu nearest across (its joined cell's furthest atom, of Cu, moved 1.18 Å)"], "bonding": "shortest distance across 2.05 Å (B–Cu, the film's atom first); contacts within 1.17 times their covalent radii and 0.7 Å of both atoms' shortest: B–Cu 1.8 per nm² at 2.05–2.08 Å, V–Te 7.3 per nm² at 2.56–2.86 Å, V–Cu 1.8 per nm² at 2.68–2.74 Å, V–In 5.5 per nm² at 2.69–2.97 Å", "structure": {"cell_A": [[5.073, 7.167, 0.0], [-10.127, 7.167, 0.0], [0.0, 0.0, 48.0]], "symbols": "Te Cu In Te Te Cu In Te Te Cu In Te Te Cu In Te Te Cu In Te Te Cu In Te Te Cu In Te Te Cu In Te Te Cu In Te Te Cu In Te Te Cu In Te Te Cu In Te Te Cu In Te Te Cu In Te Te Cu In Te Te Cu In Te Te Cu In Te Te Cu In Te Te Cu In Te Te Cu In Te Te Cu In Te Te Cu In Te B B V B B V B B V B B V B B V B B V B B V B B V B B V B B V B B V B B V B B V B B V B B V B B V B B V B B V B B V B B V B B V B B V B B V B B V B B V B B V B B V B B V B B V B B V B B V B B V B B V B B V B B V B B V B B V B B V B B V B B V B B V B B V B B V B B V B B V B B V B B V B B V", "substrate_atoms": 88, "positions_from_the_learned_potential_A": [[-0.02, 2.8, 7.42], [2.16, 3.86, 8.23], [-3.05, 7.35, 8.24], [2.29, 6.18, 7.31], [-6.37, 9.68, 9.63], [-6.12, 7.07, 9.57], [-3.8, 10.81, 9.76], [-1.06, 6.42, 9.93], [2.63, 6.36, 11.79], [-2.52, 7.16, 11.92], [-7.59, 10.72, 11.94], [-0.08, 2.56, 12.09], [-1.35, 6.15, 13.98], [-3.79, 10.75, 14.13], [-6.33, 7.17, 14.13], [-6.24, 9.98, 14.28], [0.09, 2.81, 16.18], [2.54, 3.58, 16.33], [-2.53, 7.17, 16.33], [2.45, 6.15, 16.48], [-6.41, 9.73, 18.37], [-6.33, 7.17, 18.52], [-3.79, 10.75, 18.52], [-1.17, 6.39, 18.67], [2.63, 6.39, 20.57], [-2.53, 7.17, 20.72], [2.54, 3.58, 20.72], [-0.08, 2.56, 20.87], [-1.35, 6.15, 22.76], [-3.79, 10.75, 22.91], [-6.33, 7.17, 22.91], [-6.24, 9.98, 23.06], [0.08, 2.73, 24.89], [2.49, 3.56, 25.09], [-2.39, 7.12, 25.23], [2.48, 6.12, 25.22], [-6.43, 9.94, 27.21], [-6.22, 7.39, 27.2], [-3.79, 10.81, 27.12], [-1.11, 6.1, 27.59], [3.22, 7.15, 28.88], [-9.4, 7.25, 29.91], [-6.96, 11.32, 29.66], [0.51, 2.57, 29.06], [-2.54, 9.96, 7.42], [-5.44, 3.86, 8.23], [4.55, 7.35, 8.24], [-5.31, 6.18, 7.31], [1.23, 9.68, 9.63], [1.48, 7.07, 9.57], [-1.27, 3.65, 9.76], [-8.66, 6.42, 9.93], [-4.97, 6.36, 11.79], [-5.05, 14.33, 11.92], [0.01, 10.72, 11.94], [-2.61, 9.73, 12.09], [-3.88, 13.32, 13.98], [-1.26, 3.58, 14.13], [1.27, 7.17, 14.13], [-3.71, 2.81, 14.28], [-2.44, 9.98, 16.18], [0.01, 10.75, 16.33], [5.07, 7.17, 16.33], [-5.15, 6.15, 16.48], [1.19, 9.73, 18.37], [1.27, 7.17, 18.52], [-1.26, 3.58, 18.52], [-8.77, 6.39, 18.67], [-4.97, 6.39, 20.57], [5.07, 7.17, 20.72], [0.01, 10.75, 20.72], [-2.61, 9.73, 20.87], [-3.88, 13.32, 22.76], [-1.26, 3.58, 22.91], [1.27, 7.17, 22.91], [-3.71, 2.81, 23.06], [-2.39, 9.94, 24.88], [-5.08, 3.66, 25.06], [-4.98, 14.27, 25.2], [-5.07, 6.22, 25.22], [0.95, 9.68, 27.14], [1.19, 7.14, 27.17], [-1.44, 3.36, 27.16], [-8.54, 6.38, 27.55], [-4.9, 6.01, 28.98], [-2.45, 6.27, 29.9], [-0.1, 10.21, 29.69], [-2.87, 8.86, 28.95], [-7.61, 9.9, 40.69], [0.98, 2.03, 40.46], [-7.37, 7.94, 39.9], [-5.39, 6.53, 39.73], [-6.86, 5.79, 39.27], [1.79, 3.25, 38.67], [-6.39, 9.04, 38.27], [-7.89, 8.31, 37.83], [-5.98, 6.96, 37.41], [0.97, 2.04, 36.98], [-0.51, 1.29, 36.55], [-7.03, 9.49, 36.12], [-5.12, 8.14, 35.69], [-6.59, 7.39, 35.26], [0.37, 2.46, 34.82], [-7.84, 8.27, 34.39], [-9.32, 7.53, 33.95], [-5.71, 8.57, 33.57], [1.24, 3.63, 33.09], [-5.31, 6.49, 32.63], [-8.41, 8.68, 32.29], [-6.6, 7.41, 31.68], [-8.06, 6.64, 31.38], [-6.28, 5.32, 31.11], [-2.55, 6.32, 40.69], [-4.09, 5.61, 40.46], [-2.31, 4.36, 39.9], [-0.32, 2.95, 39.73], [-1.8, 2.2, 39.27], [-3.28, 6.84, 38.67], [-1.33, 5.46, 38.27], [-2.83, 4.73, 37.83], [-0.92, 3.38, 37.41], [-4.09, 5.62, 36.98], [-5.57, 4.88, 36.55], [-1.96, 5.91, 36.12], [-0.06, 4.55, 35.7], [-1.53, 3.81, 35.26], [-4.69, 6.05, 34.82], [-2.77, 4.69, 34.39], [-4.25, 3.95, 33.97], [-0.67, 4.98, 33.57], [-3.81, 7.22, 33.04], [-0.25, 2.89, 32.63], [-3.35, 5.09, 32.29], [-1.54, 3.8, 31.67], [-3.0, 3.03, 31.4], [-1.19, 1.72, 31.03], [-5.92, 12.29, 40.69], [2.67, 4.42, 40.46], [-5.68, 10.33, 39.9], [-3.7, 8.92, 39.73], [-5.17, 8.17, 39.27], [3.48, 5.64, 38.67], [-4.7, 11.43, 38.27], [-6.2, 10.7, 37.83], [-4.29, 9.35, 37.41], [2.66, 4.42, 36.98], [1.18, 3.68, 36.55], [-5.34, 11.88, 36.12], [-3.43, 10.53, 35.7], [-4.9, 9.78, 35.27], [2.06, 4.84, 34.84], [-6.15, 10.66, 34.41], [-7.63, 9.91, 33.97], [-4.04, 10.96, 33.59], [2.94, 6.02, 33.1], [-3.6, 8.88, 32.64], [-6.72, 11.07, 32.32], [-4.89, 9.79, 31.7], [-6.35, 9.04, 31.41], [-4.53, 7.76, 31.01], [-0.86, 8.71, 40.69], [-2.4, 8.0, 40.46], [-0.62, 6.75, 39.9], [1.37, 5.34, 39.73], [-0.11, 4.59, 39.27], [-1.59, 9.23, 38.67], [0.36, 7.85, 38.27], [-1.14, 7.12, 37.83], [0.77, 5.76, 37.41], [-2.4, 8.01, 36.98], [-3.88, 7.26, 36.55], [-0.27, 8.3, 36.12], [1.63, 6.94, 35.7], [0.15, 6.2, 35.27], [-3.0, 8.43, 34.83], [-1.09, 7.07, 34.39], [-2.57, 6.33, 33.95], [1.03, 7.38, 33.59], [-2.12, 9.61, 33.1], [1.42, 5.29, 32.72], [-1.66, 7.49, 32.31], [0.12, 6.22, 31.7], [-1.3, 5.43, 31.38], [0.54, 4.19, 31.11], [-9.3, 7.51, 40.69], [4.36, 6.81, 40.46], [-3.99, 12.72, 39.9], [-2.0, 11.31, 39.73], [-3.48, 10.56, 39.27], [0.1, 0.86, 38.67], [-8.08, 6.65, 38.27], [-4.51, 13.09, 37.83], [-2.6, 11.74, 37.41], [4.36, 6.81, 36.98], [2.87, 6.07, 36.55], [-8.72, 7.1, 36.12], [-6.81, 5.75, 35.7], [-3.21, 12.18, 35.27], [3.76, 7.24, 34.83], [-4.46, 13.05, 34.4], [-5.94, 12.3, 33.98], [-7.42, 6.19, 33.58], [-0.44, 1.24, 33.05], [-1.94, 11.28, 32.72], [-5.05, 13.46, 32.32], [-3.25, 12.2, 31.71], [-4.68, 11.42, 31.43], [-2.82, 10.2, 31.13], [-4.24, 3.93, 40.69], [-0.7, 10.39, 40.46], [1.07, 9.14, 39.9], [3.06, 7.73, 39.73], [1.58, 6.98, 39.27], [-4.97, 4.45, 38.67], [-3.02, 3.07, 38.27], [0.55, 9.51, 37.83], [2.46, 8.15, 37.41], [-0.71, 10.4, 36.98], [-2.19, 9.65, 36.55], [-3.65, 3.52, 36.12], [-1.74, 2.17, 35.69], [1.85, 8.59, 35.27], [-1.3, 10.82, 34.84], [0.61, 9.47, 34.41], [-0.88, 8.72, 33.98], [-2.35, 2.59, 33.57], [-5.5, 4.84, 33.08], [3.14, 7.66, 32.65], [0.03, 9.87, 32.32], [1.85, 8.57, 31.72], [0.38, 7.84, 31.45], [2.16, 6.5, 31.12]], "relaxed_positions_A": [[-0.02, 2.8, 7.42], [2.16, 3.86, 8.23], [-3.05, 7.35, 8.24], [2.29, 6.18, 7.31], [-6.37, 9.68, 9.63], [-6.12, 7.07, 9.57], [-3.8, 10.81, 9.76], [-1.06, 6.42, 9.93], [2.63, 6.36, 11.79], [-2.52, 7.16, 11.92], [-7.59, 10.72, 11.94], [-0.08, 2.56, 12.09], [-1.35, 6.15, 13.98], [-3.79, 10.75, 14.13], [-6.33, 7.17, 14.13], [-6.24, 9.98, 14.28], [0.09, 2.81, 16.18], [2.54, 3.58, 16.33], [-2.53, 7.17, 16.33], [2.45, 6.15, 16.48], [-6.41, 9.73, 18.37], [-6.33, 7.17, 18.52], [-3.79, 10.75, 18.52], [-1.17, 6.39, 18.67], [2.63, 6.39, 20.57], [-2.53, 7.17, 20.72], [2.54, 3.58, 20.72], [-0.08, 2.56, 20.87], [-1.35, 6.15, 22.76], [-3.79, 10.75, 22.91], [-6.33, 7.17, 22.91], [-6.24, 9.98, 23.06], [0.07, 2.74, 24.9], [2.48, 3.56, 25.09], [-2.39, 7.14, 25.23], [2.46, 6.11, 25.21], [-6.44, 9.97, 27.24], [-6.21, 7.43, 27.16], [-3.8, 10.87, 27.18], [-1.1, 6.1, 27.59], [3.22, 7.15, 28.87], [-9.42, 7.25, 29.93], [-7.06, 11.32, 29.68], [0.46, 2.58, 29.04], [-2.54, 9.96, 7.42], [-5.44, 3.86, 8.23], [4.55, 7.35, 8.24], [-5.31, 6.18, 7.31], [1.23, 9.68, 9.63], [1.48, 7.07, 9.57], [-1.27, 3.65, 9.76], [-8.66, 6.42, 9.93], [-4.97, 6.36, 11.79], [-5.05, 14.33, 11.92], [0.01, 10.72, 11.94], [-2.61, 9.73, 12.09], [-3.88, 13.32, 13.98], [-1.26, 3.58, 14.13], [1.27, 7.17, 14.13], [-3.71, 2.81, 14.28], [-2.44, 9.98, 16.18], [0.01, 10.75, 16.33], [5.07, 7.17, 16.33], [-5.15, 6.15, 16.48], [1.19, 9.73, 18.37], [1.27, 7.17, 18.52], [-1.26, 3.58, 18.52], [-8.77, 6.39, 18.67], [-4.97, 6.39, 20.57], [5.07, 7.17, 20.72], [0.01, 10.75, 20.72], [-2.61, 9.73, 20.87], [-3.88, 13.32, 22.76], [-1.26, 3.58, 22.91], [1.27, 7.17, 22.91], [-3.71, 2.81, 23.06], [-2.43, 9.96, 24.9], [-5.11, 3.66, 25.06], [-5.0, 14.28, 25.2], [-5.07, 6.22, 25.21], [0.9, 9.68, 27.16], [1.18, 7.16, 27.16], [-1.49, 3.37, 27.16], [-8.53, 6.45, 27.54], [-4.93, 6.04, 28.96], [-2.47, 6.28, 29.93], [-0.23, 10.23, 29.7], [-2.91, 8.83, 28.93], [-7.59, 9.89, 40.72], [1.0, 2.02, 40.49], [-7.35, 7.93, 39.93], [-5.36, 6.52, 39.76], [-6.84, 5.77, 39.3], [1.81, 3.24, 38.7], [-6.37, 9.02, 38.29], [-7.87, 8.29, 37.86], [-5.96, 6.94, 37.44], [1.0, 2.02, 37.01], [-0.49, 1.28, 36.58], [-7.0, 9.47, 36.15], [-5.1, 8.13, 35.72], [-6.58, 7.38, 35.28], [0.39, 2.44, 34.86], [-7.83, 8.26, 34.41], [-9.31, 7.52, 33.97], [-5.7, 8.56, 33.58], [1.27, 3.61, 33.09], [-5.29, 6.47, 32.64], [-8.4, 8.67, 32.33], [-6.6, 7.42, 31.67], [-8.04, 6.63, 31.36], [-6.25, 5.35, 31.12], [-2.53, 6.3, 40.72], [-4.07, 5.6, 40.49], [-2.29, 4.34, 39.93], [-0.3, 2.93, 39.76], [-1.78, 2.19, 39.3], [-3.25, 6.82, 38.7], [-1.31, 5.44, 38.29], [-2.81, 4.71, 37.86], [-0.9, 3.36, 37.44], [-4.07, 5.6, 37.01], [-5.55, 4.86, 36.58], [-1.94, 5.89, 36.15], [-0.04, 4.54, 35.71], [-1.52, 3.8, 35.29], [-4.66, 6.03, 34.85], [-2.76, 4.68, 34.41], [-4.24, 3.94, 33.99], [-0.65, 4.97, 33.58], [-3.8, 7.21, 33.07], [-0.23, 2.88, 32.65], [-3.33, 5.08, 32.33], [-1.54, 3.79, 31.66], [-2.99, 3.02, 31.41], [-1.19, 1.72, 31.04], [-5.9, 12.28, 40.72], [2.69, 4.4, 40.49], [-5.66, 10.31, 39.93], [-3.67, 8.91, 39.76], [-5.15, 8.16, 39.3], [3.5, 5.63, 38.7], [-4.68, 11.41, 38.29], [-6.18, 10.68, 37.86], [-4.27, 9.33, 37.44], [2.69, 4.41, 37.01], [1.2, 3.66, 36.58], [-5.31, 11.86, 36.15], [-3.41, 10.52, 35.72], [-4.89, 9.77, 35.29], [2.09, 4.82, 34.86], [-6.13, 10.65, 34.43], [-7.62, 9.9, 33.99], [-4.03, 10.95, 33.6], [2.97, 5.99, 33.1], [-3.58, 8.86, 32.65], [-6.69, 11.04, 32.35], [-4.89, 9.78, 31.71], [-6.35, 9.03, 31.41], [-4.53, 7.75, 31.03], [-0.84, 8.69, 40.72], [-2.37, 7.99, 40.49], [-0.6, 6.73, 39.93], [1.39, 5.32, 39.76], [-0.08, 4.57, 39.3], [-1.56, 9.21, 38.7], [0.38, 7.83, 38.29], [-1.12, 7.1, 37.86], [0.79, 5.75, 37.44], [-2.38, 7.99, 37.01], [-3.86, 7.25, 36.58], [-0.25, 8.28, 36.15], [1.65, 6.93, 35.72], [0.17, 6.18, 35.29], [-2.98, 8.42, 34.85], [-1.07, 7.06, 34.41], [-2.55, 6.32, 33.97], [1.04, 7.36, 33.61], [-2.09, 9.59, 33.09], [1.46, 5.27, 32.72], [-1.65, 7.47, 32.33], [0.16, 6.2, 31.7], [-1.28, 5.41, 31.36], [0.53, 4.16, 31.12], [-9.28, 7.5, 40.72], [4.38, 6.79, 40.49], [-3.97, 12.7, 39.93], [-1.98, 11.3, 39.76], [-3.46, 10.55, 39.3], [0.12, 0.85, 38.7], [-8.06, 6.64, 38.29], [-4.49, 13.07, 37.86], [-2.58, 11.72, 37.44], [4.38, 6.8, 37.01], [2.89, 6.05, 36.58], [-8.7, 7.09, 36.15], [-6.79, 5.74, 35.71], [-3.19, 12.16, 35.29], [3.78, 7.22, 34.85], [-4.44, 13.04, 34.42], [-5.92, 12.29, 34.0], [-7.4, 6.17, 33.58], [-0.43, 1.23, 33.08], [-1.9, 11.26, 32.72], [-5.02, 13.45, 32.34], [-3.22, 12.18, 31.71], [-4.66, 11.4, 31.43], [-2.84, 10.17, 31.12], [-4.22, 3.92, 40.72], [-0.68, 10.38, 40.49], [1.09, 9.12, 39.93], [3.08, 7.71, 39.76], [1.61, 6.96, 39.3], [-4.95, 4.43, 38.7], [-3.0, 3.05, 38.29], [0.57, 9.49, 37.86], [2.48, 8.14, 37.44], [-0.69, 10.38, 37.01], [-2.17, 9.64, 36.58], [-3.63, 3.5, 36.15], [-1.73, 2.16, 35.72], [1.87, 8.57, 35.29], [-1.27, 10.8, 34.86], [0.63, 9.45, 34.43], [-0.86, 8.71, 34.0], [-2.33, 2.58, 33.58], [-5.47, 4.82, 33.09], [3.16, 7.64, 32.67], [0.07, 9.85, 32.35], [1.86, 8.57, 31.74], [0.4, 7.82, 31.45], [2.18, 6.52, 31.12]], "largest_force_eV_per_A": 0.014}, "notes_on_the_results": {"warnings": ["The Fermi level has reached r²SCAN's own conduction band, whose carriers hold it back, so the barriers are less sure. The edges are read just behind the relaxed atoms."]}, "run_times": ["structure search with the learned potential PET-MAD and D3 (232 atoms): 524 s on 16 vCPUs (AMD EPYC).", "r²SCAN+rVV10 potentials and edges of a bulk crystal in our DFT code (8 atoms): 7 s on 16 vCPUs (AMD EPYC).", "HSE06 band edges of a bulk crystal in our DFT code (8 atoms): 14 s on 16 vCPUs (AMD EPYC).", "r²SCAN+rVV10 relaxation of a slab in our DFT code, 5 runs (88 to 232 atoms): 93 to 1,020 s each on 16 vCPUs (AMD EPYC, Intel Xeon).", "r²SCAN+rVV10 single point of a slab in our DFT code, 2 runs (232 atoms): 396 to 489 s each on 60 vCPUs (AMD EPYC, Intel Xeon).", "r²SCAN+rVV10 single point of a slab in our DFT code, 3 runs (88 to 144 atoms): 49 to 183 s each on 16 vCPUs (AMD EPYC)."]}